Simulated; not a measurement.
{"formula": "Sc3Ir4Ga", "space_group": "R-3m", "property": "orbital make-up of the electronic states", "method": {"name": "r²SCAN, with Löwdin's projections of the states", "program": "our DFT code", "known_error": "In our tests on 61 crystals, our DFT code and VASP agreed within 0.05 eV on a centre and 1 point on a share nine times in ten, but another choice of orbitals often changes a share by 10 to 60% of itself, and typically moves a centre by 0.1 eV, or by 0.3 for an early metal's d and 0.7 for a metal's p."}, "notes": ["Our DFT code projects the states on free atoms' orbitals, made orthogonal by Löwdin's method, and our own script averages over energy, so counts and shares are approximate.", "A shell's centre is the mean energy of the middle 80% of its filled states, over all its element's atoms, and its marks are the means around their 10% and 90% points. Its count includes its share of the bonds, so a formally empty shell has one too.", "Energies are from the Fermi level, and states are counted down to −12 eV, or −17 for Sc 3d, Ga 4s and Ga 4p. A shell may have gaps between its marks, so its centre is a mean and needn't be a level. Weight in a distant band can pull a mark far out, and the centre too.", "Densities of states are of both spins, and are converged to about 5%, except beside narrow peaks and in dips. Those at the Fermi level are averaged over about 0.1 eV, so beside a steep edge they take in its tail.", "The rest of the states lies in shells that aren't named, such as most elements' outer s, or in no orbital, as between the atoms. Most metals' empty p shells aren't projected on, so their neighbours' counts and shares take in part of that weight.", "The d shell of Sc is wide enough to take in part of the neighbours' states, so its weight in the filled states and at the Fermi level can be too high.", "These states are calculated without spin–orbit coupling, which would split Ir 5d."], "caution": "The crystal's structure or ground state is in some doubt; see the notes after the results.", "structure": {"cell": {"a": 4.465, "c": 21.935}, "sites": [["Sc", "3a", 0, 0, 0], ["Sc", "6c", 0, 0, 0.2471], ["Ir", "6c", 0, 0, 0.1252], ["Ir", "6c", 0, 0, 0.376], ["Ga", "3b", 0, 0, 0.5]], "relaxed_in": "r²SCAN", "starting_structure": "a guess, made by putting other elements into another crystal's structure, and relaxing or resizing it with learned potentials"}, "values": {"filled_shells": {"Sc 3d": {"electrons_per_atom": 1.9, "centre_eV": -3.08, "lower_mark_eV": -5.2, "upper_mark_eV": -0.9}, "Ir 5d": {"electrons_per_atom": 8.1, "centre_eV": -3.12, "lower_mark_eV": -4.8, "upper_mark_eV": -1.7}, "Ga 4s": {"electrons_per_atom": 1.2, "centre_eV": -7.63, "lower_mark_eV": -9.3, "upper_mark_eV": -2.2}, "Ga 4p": {"electrons_per_atom": 2.4, "centre_eV": -4.17, "lower_mark_eV": -6.3, "upper_mark_eV": -0.9}}, "states_at_the_fermi_level_per_eV_per_atom": 0.02, "mean_states_per_eV_per_atom_in_ranges_from_the_fermi_level": {"−1.5 to 0 eV": 0.36, "−0.3 to 0 eV": 0.1, "0 to 0.3 eV": 0.04, "0 to 1.5 eV": 0.51}, "shares_at_the_fermi_level_percent": {"Ir 5d": 35, "Ga 4p": 23, "Sc 3d": 18, "Ga 4s": 1, "the rest": 23}, "states_at_the_fermi_level_per_eV_per_atom_of_its_element": {"Sc 3d": 0.01, "Ir 5d": 0.014, "Ga 4s": 0.001, "Ga 4p": 0.037}}, "ground_state": {"method": "r²SCAN", "program": "our DFT code", "energy_above_hull_meV_per_atom": 15, "magnetic_order": "none"}, "notes_on_the_results": {"notes": ["Within 1.5 eV of the Fermi level the density of states, per eV and atom and averaged over about 0.1 eV, is highest (0.86) at +0.60 eV. Within 1.5 eV of the Fermi level it is lowest (0.010) at +0.05 eV.", "The remaining notes are on the crystal's structure and ground state.", "The ground state's bands, in r²SCAN, touch or overlap only slightly, and that functional can close a real gap."]}, "run_times": {"this_property": ["Our DFT code, r²SCAN single point with density of states (8 atoms, 9×9×9 k-mesh, 17×17×17 k-mesh for the density of states): 26 s on 16 vCPUs (Intel Xeon)."]}}